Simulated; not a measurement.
{"material": "R-3m Bi₂GeTe₄(0001) on Pnma BiCuS₂(001)", "family": "junctions of semiconductors and insulators", "design": {"substrate": "BiCuS2", "film": "Bi2GeTe4", "fit": 1}, "method": "One abrupt interface between two stoichiometric slabs in vacuum, at 0 K, with the film strained to the substrate. Indices are on the axes of each space group's standard setting. Each crystal was relaxed beforehand in r²SCAN+rVV10 in VASP. The learned potential PET-MAD ranked its faces and endings, and with D3 chose the arrangement, and but for magnetic metals and some other magnets set the film's thinning and inner displacements and each slab's far face, which DFT holds as they are. r²SCAN+rVV10 in our DFT code (PAW, 480 eV, dipole correction) relaxed up to 6 Å on each side of the interface, and the same atoms of each slab alone, for up to three pairs of endings. The values are those of the pair with the highest work of separation less the cost of its two cuts, which is the potential's less what the bare slabs gain in DFT. Band edges are those of the unstrained bulk crystals in HSE06, plus any spin–orbit shift, lined up by the atoms' potentials in each slab's middle, and followed to the interface along any field there. The spin–orbit shifts of BiCuS₂ and Bi₂GeTe₄ are HSE06's own, on that build. They're how far the whole zone's edges move, against the mean potential, when the coupling is turned on.", "check_against_measurements": {"summary": "The valence offsets were compared with published measurements on 103 pairs, whatever face was measured, and the conduction offsets on 40, many of them derived from measured gaps. They were 0.91 and 0.93 eV off (root mean square). Half of the valence offsets were within 0.38 eV, but 19 missed by over 1 eV, and the worst by 3.9 eV. Sorted afterwards, those with a face that is said to be made neutral by a partly filled plane, or with a warning of a field, did no better than predicting no change, and those with a gap of over 6 eV were about 1.2 eV off. The work and the dipole are unchecked. About a fifth of the library was added after this comparison: most of its magnets, ordered alloys and semimetals, every crystal of over 24 atoms, and those with Pr, Nd or a noble gas.", "properties": {"valence offset": {"bar": "missed, with a mean error in a change of 0.92 eV, against a bar of 0.35 and 1.76 for predicting no change", "least_change_taken_as_resolved": "0.95 eV"}, "conduction offset": {"bar": "missed, with a mean error in a change of 0.70 eV, against a bar of 0.35 and 1.42 for predicting no change", "least_change_taken_as_resolved": "0.95 eV"}}}, "known_limit": "Our DFT code often warns that a k-mesh, which is shifted off Γ, lacks the crystal's symmetry. For 107 bulk crystals with that warning, the HSE06 gaps were within 0.1 eV of VASP's. Its effect on the slabs is untested.", "warnings": ["Nothing tests how far the two crystals would react in time, or whether this interface could be grown. Other faces, endings or oxygen contents can give very different values."], "caution": "Some of these results are doubtful; see the notes after them.", "substrate": {"formula": "BiCuS2", "space_group": "Pnma", "lattice_lengths_A": [6.179, 3.892, 14.384], "face": "(001)", "cells_in_the_ending": 1, "outer_planes_before_relaxing": "CuS, S at 1.2 Å, Bi at 1.7 Å", "on_the_relaxed_bare_face": "each element's outermost atom lies at a depth of 0.0 Å for S, 0.7 Å for Cu and 1.7 Å for Bi", "hse06_gap_eV": 1.08, "r2scan_rvv10_gap_without_spin_orbit_coupling_eV": 0.73, "spin_orbit_coupling_included": true, "bare_ionisation_energy_eV": 6.0, "bare_electron_affinity_eV": 4.92}, "film": {"formula": "Bi2GeTe4", "space_group": "R-3m", "lattice_lengths_A": [4.333, 4.333, 42.277], "face": "(0001)", "cells_in_the_ending": 1, "outer_planes_before_relaxing": "Te, Bi at 1.7 Å", "on_the_relaxed_bare_face": "each element's outermost atom lies at a depth of 0.0 Å for Te, 1.8 Å for Bi and 5.5 Å for Ge", "note": "The lattice lengths are the unstrained crystal's, and the bare levels the strained film's.", "hse06_gap_eV": 0.11, "r2scan_rvv10_gap_without_spin_orbit_coupling_eV": 0.88, "spin_orbit_coupling_included": true, "bare_ionisation_energy_eV": 5.09, "bare_electron_affinity_eV": 4.98}, "fit": "3 cells of Bi₂GeTe₄(0001) on 2 of BiCuS₂(001), with [1-100] along [1-10], in 48.1 Å² and 106 atoms; the film is strained by +3.7% and −4.9% in the plane and +1.4% along its normal", "values": {"valence_offset_eV": 0.76, "conduction_offset_eV": -0.21, "work_of_separation_J_per_m2": 0.3, "shortest_distance_across_A": 3.44, "interface_dipole_eV": -0.14, "alignment": "straddling (type I), with the lower conduction edge in Bi₂GeTe₄ and the higher valence edge in Bi₂GeTe₄"}, "standard_errors": {}, "definitions": {"valence_offset_eV": "The film's valence edge less the substrate's.", "conduction_offset_eV": "The film's conduction edge less the substrate's.", "work_of_separation_J_per_m2": "The energy to part the interface into two relaxed slabs, with the film still strained.", "shortest_distance_across_A": "The shortest distance between an atom of the substrate and one of the film.", "interface_dipole_eV": "How far joining raises the film's levels against the substrate's, from where a common vacuum level puts them."}, "search": ["the learned potential PET-MAD, with D3's dispersion, relaxed 32 placings, and has a work of separation of 0.32 J/m² for this one", "BiCuS₂ ends, before relaxing and in one cell of its face, in CuS, S at 1.2 Å, Bi at 1.7 Å", "Bi₂GeTe₄ ends, before relaxing and in one cell of its face, in Te, Bi at 1.7 Å"], "other_endings": [], "bonding": "shortest distance across 3.44 Å (Te–S, the film's atom first); contacts within 1.17 times their covalent radii and 0.7 Å of both atoms' shortest: none", "structure": {"cell_A": [[3.892, 6.179, 0.0], [-3.892, 6.179, 0.0], [0.0, 0.0, 69.12]], "symbols": "S Cu S Bi Bi S Cu S S Cu S Bi Bi S Cu S S Cu S Bi Bi S Cu S S Cu S Bi Bi S Cu S S Cu S Bi Bi S Cu S S Cu S Bi Bi S Cu S S Cu S Bi Bi S Cu S S Cu S Bi Bi S Cu S Te Bi Te Ge Te Bi Te Te Bi Te Ge Te Bi Te Te Bi Te Ge Te Bi Te Te Bi Te Ge Te Bi Te Te Bi Te Ge Te Bi Te Te Bi Te Ge Te Bi Te", "substrate_atoms": 64, "positions_from_the_learned_potential_A": [[2.92, 5.33, 7.04], [-0.97, 7.44, 7.73], [0.98, 2.24, 8.21], [0.97, 4.76, 8.73], [-0.98, 7.65, 10.71], [-0.97, 10.16, 11.19], [0.97, 4.66, 12.25], [-2.92, 6.93, 12.36], [0.97, 3.84, 14.38], [0.97, 1.57, 14.5], [-0.97, 7.03, 15.55], [-0.97, 10.7, 16.08], [0.97, 1.66, 17.86], [0.97, 5.32, 18.39], [-0.97, 10.79, 19.44], [-0.97, 8.51, 19.56], [2.92, 5.42, 21.57], [-0.97, 7.7, 21.69], [0.97, 2.24, 22.74], [0.97, 4.75, 23.27], [-0.97, 7.61, 25.05], [-0.97, 10.12, 25.58], [0.97, 4.66, 26.63], [-2.92, 6.93, 26.75], [0.97, 3.84, 28.76], [0.97, 1.57, 28.88], [-0.97, 7.06, 29.94], [-0.97, 10.72, 30.42], [0.97, 1.7, 32.3], [0.97, 5.39, 32.88], [-0.98, 10.62, 33.46], [-1.0, 8.47, 34.01], [-0.97, 5.33, 7.04], [2.92, 7.44, 7.73], [0.98, 8.42, 8.21], [-2.92, 4.76, 8.73], [2.92, 7.65, 10.71], [-0.97, 3.98, 11.19], [-2.92, 4.66, 12.25], [0.97, 6.93, 12.36], [0.97, 10.02, 14.38], [0.97, 7.75, 14.5], [2.92, 7.03, 15.55], [-0.97, 4.52, 16.08], [0.97, 7.84, 17.86], [-2.92, 5.32, 18.39], [-0.97, 4.61, 19.44], [-0.97, 2.34, 19.56], [-0.97, 5.42, 21.57], [2.92, 7.7, 21.69], [0.97, 8.41, 22.74], [-2.92, 4.75, 23.27], [2.92, 7.61, 25.05], [-0.97, 3.94, 25.58], [-2.92, 4.66, 26.63], [0.97, 6.93, 26.75], [0.97, 10.02, 28.76], [0.97, 7.75, 28.88], [2.92, 7.06, 29.94], [-0.97, 4.54, 30.42], [0.97, 7.9, 32.33], [-2.92, 5.38, 32.94], [-0.96, 4.44, 33.47], [-0.95, 2.29, 34.01], [-0.83, 10.69, 62.08], [0.54, 4.51, 60.34], [-1.97, 4.51, 58.22], [-0.58, 10.69, 56.58], [0.75, 4.51, 54.92], [-1.82, 4.51, 52.81], [-0.46, 10.69, 51.05], [0.61, 8.63, 47.81], [-1.93, 4.51, 46.06], [-0.6, 10.69, 43.95], [-3.18, 6.57, 42.29], [-1.78, 4.5, 40.65], [-0.4, 10.71, 38.53], [-2.91, 6.56, 36.75], [-0.83, 6.57, 62.08], [-3.36, 6.57, 60.34], [1.93, 6.57, 58.22], [-0.58, 6.57, 56.58], [-3.14, 6.57, 54.92], [2.07, 6.57, 52.81], [-0.46, 6.57, 51.05], [0.61, 4.51, 47.81], [1.96, 6.57, 46.06], [-0.6, 6.57, 43.95], [0.72, 8.63, 42.29], [2.12, 6.58, 40.65], [-0.41, 6.56, 38.52], [0.99, 8.65, 36.85], [-0.83, 2.45, 62.08], [0.54, 8.63, 60.34], [-1.97, 8.63, 58.22], [-0.58, 2.45, 56.58], [0.75, 8.63, 54.92], [-1.82, 8.63, 52.81], [-0.46, 2.45, 51.05], [-3.28, 6.57, 47.81], [-1.93, 8.63, 46.06], [-0.6, 2.45, 43.95], [0.72, 4.51, 42.29], [-1.76, 8.63, 40.65], [-0.36, 2.46, 38.51], [0.98, 4.52, 36.74]], "relaxed_positions_A": [[2.92, 5.33, 7.04], [-0.97, 7.44, 7.73], [0.98, 2.24, 8.21], [0.97, 4.76, 8.73], [-0.98, 7.65, 10.71], [-0.97, 10.16, 11.19], [0.97, 4.66, 12.25], [-2.92, 6.93, 12.36], [0.97, 3.84, 14.38], [0.97, 1.57, 14.5], [-0.97, 7.03, 15.55], [-0.97, 10.7, 16.08], [0.97, 1.66, 17.86], [0.97, 5.32, 18.39], [-0.97, 10.79, 19.44], [-0.97, 8.51, 19.56], [2.92, 5.42, 21.57], [-0.97, 7.7, 21.69], [0.97, 2.24, 22.74], [0.97, 4.75, 23.27], [-0.97, 7.61, 25.05], [-0.97, 10.12, 25.58], [0.97, 4.66, 26.63], [-2.92, 6.93, 26.75], [0.97, 3.84, 28.76], [0.97, 1.57, 28.88], [-0.97, 7.05, 29.94], [-0.97, 10.73, 30.43], [0.97, 1.7, 32.32], [0.97, 5.38, 32.88], [-0.98, 10.62, 33.49], [-1.0, 8.46, 34.03], [-0.97, 5.33, 7.04], [2.92, 7.44, 7.73], [0.98, 8.42, 8.21], [-2.92, 4.76, 8.73], [2.92, 7.65, 10.71], [-0.97, 3.98, 11.19], [-2.92, 4.66, 12.25], [0.97, 6.93, 12.36], [0.97, 10.02, 14.38], [0.97, 7.75, 14.5], [2.92, 7.03, 15.55], [-0.97, 4.52, 16.08], [0.97, 7.84, 17.86], [-2.92, 5.32, 18.39], [-0.97, 4.61, 19.44], [-0.97, 2.34, 19.56], [-0.97, 5.42, 21.57], [2.92, 7.7, 21.69], [0.97, 8.41, 22.74], [-2.92, 4.75, 23.27], [2.92, 7.61, 25.05], [-0.97, 3.94, 25.58], [-2.92, 4.66, 26.63], [0.97, 6.93, 26.75], [0.97, 10.02, 28.76], [0.97, 7.75, 28.88], [2.92, 7.06, 29.94], [-0.97, 4.55, 30.43], [0.97, 7.9, 32.35], [-2.92, 5.36, 32.92], [-0.96, 4.44, 33.49], [-0.95, 2.28, 34.02], [-0.82, 10.7, 62.1], [0.54, 4.52, 60.36], [-1.96, 4.52, 58.24], [-0.58, 10.69, 56.6], [0.76, 4.52, 54.94], [-1.82, 4.52, 52.83], [-0.46, 10.69, 51.07], [0.62, 8.64, 47.83], [-1.93, 4.52, 46.08], [-0.59, 10.7, 43.97], [-3.17, 6.57, 42.31], [-1.78, 4.51, 40.64], [-0.4, 10.71, 38.55], [-2.91, 6.55, 36.77], [-0.82, 6.58, 62.1], [-3.35, 6.58, 60.36], [1.93, 6.58, 58.24], [-0.58, 6.57, 56.6], [-3.13, 6.58, 54.94], [2.08, 6.58, 52.83], [-0.46, 6.58, 51.07], [0.62, 4.52, 47.83], [1.96, 6.58, 46.08], [-0.59, 6.58, 43.97], [0.72, 8.63, 42.31], [2.12, 6.59, 40.65], [-0.41, 6.56, 38.54], [0.99, 8.65, 36.85], [-0.82, 2.46, 62.1], [0.54, 8.64, 60.36], [-1.96, 8.64, 58.24], [-0.58, 2.46, 56.6], [0.76, 8.64, 54.94], [-1.82, 8.64, 52.83], [-0.46, 2.46, 51.07], [-3.27, 6.58, 47.83], [-1.93, 8.63, 46.08], [-0.59, 2.46, 43.97], [0.72, 4.51, 42.31], [-1.76, 8.63, 40.65], [-0.37, 2.46, 38.53], [0.98, 4.53, 36.75]], "largest_force_eV_per_A": 0.026}, "notes_on_the_results": {"warnings": ["Spin–orbit coupling may close or invert Bi₂GeTe₄'s gap, so its edges may be out by a few tenths of an eV.", "The comparison with measurements had no search of the whole zone, and took every spin–orbit shift from r²SCAN, so it doesn't test how the edges of BiCuS₂ and Bi₂GeTe₄ are found here."]}, "run_times": ["structure search with the learned potential PET-MAD and D3 (106 atoms): 133 s on 16 vCPUs (AMD EPYC).", "r²SCAN+rVV10 potentials and edges of a bulk crystal in our DFT code, 2 runs (7 to 16 atoms): 7 to 9 s each on 16 vCPUs (AMD EPYC).", "HSE06 band edges of a bulk crystal in our DFT code (16 atoms): 8 s on 60 vCPUs (AMD EPYC).", "HSE06 band edges of a bulk crystal in our DFT code (7 atoms): 14 s on 16 vCPUs (AMD EPYC).", "r²SCAN+rVV10 relaxation of a slab in our DFT code, 3 runs (42 to 106 atoms): 37 to 461 s each on 16 vCPUs (AMD EPYC).", "r²SCAN+rVV10 single point of a slab in our DFT code, 3 runs (42 to 106 atoms): 33 to 296 s each on 16 vCPUs (AMD EPYC, Intel Xeon).", "HSE06 band edges of BiCuS₂, at listed points and over the zone, in our DFT code (16 atoms): 25 s on 16 vCPUs (AMD EPYC).", "HSE06 band edges of BiCuS₂ over the zone, without and with spin–orbit coupling, each started from r²SCAN, in our DFT code (16 atoms): 782 s on 16 vCPUs (Intel Xeon).", "HSE06 band edges of Bi₂GeTe₄, at listed points and over the zone, in our DFT code (7 atoms): 21 s on 16 vCPUs (Intel Xeon).", "HSE06 band edges of Bi₂GeTe₄ over the zone, without and with spin–orbit coupling, each started from r²SCAN, in our DFT code (7 atoms): 93 s on 16 vCPUs (Intel Xeon)."]}